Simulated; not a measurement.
{"material": "F-43m AlSb(110) on P2₁/c SrNb₂O₆(010)", "family": "junctions of semiconductors and insulators", "design": {"substrate": "SrNb2O6", "film": "AlSb", "fit": 1}, "method": "One abrupt interface between two stoichiometric slabs in vacuum, at 0 K, with the film strained to the substrate. Indices are on the axes of each space group's standard setting. Each crystal was relaxed beforehand in r²SCAN+rVV10 in VASP. The learned potential PET-MAD ranked its faces and endings, and with D3 chose the arrangement, and but for magnetic metals and some other magnets set the film's thinning and inner displacements and each slab's far face, which DFT holds as they are. r²SCAN+rVV10 in our DFT code (PAW, 480 eV, dipole correction) relaxed up to 6 Å on each side of the interface, and the same atoms of each slab alone, for up to three pairs of endings. The values are those of the pair with the highest work of separation less the cost of its two cuts, which is the potential's less what the bare slabs gain in DFT. Band edges are those of the unstrained bulk crystals in HSE06, plus any spin–orbit shift from r²SCAN in VASP, lined up by the atoms' potentials in each slab's middle, and followed to the interface along any field there.", "check_against_measurements": {"summary": "The valence offsets were compared with published measurements on 103 pairs, whatever face was measured, and the conduction offsets on 40, many of them derived from measured gaps. They were 0.91 and 0.93 eV off (root mean square). Half of the valence offsets were within 0.38 eV, but 19 missed by over 1 eV, and the worst by 3.9 eV. Sorted afterwards, those with a face that is said to be made neutral by a partly filled plane, or with a warning of a field, did no better than predicting no change, and those with a gap of over 6 eV were about 1.2 eV off. The work and the dipole are unchecked. About a fifth of the library was added after this comparison: most of its magnets, ordered alloys and semimetals, every crystal of over 24 atoms, and those with Pr, Nd or a noble gas.", "properties": {"valence offset": {"bar": "missed, with a mean error in a change of 0.92 eV, against a bar of 0.35 and 1.76 for predicting no change", "least_change_taken_as_resolved": "0.95 eV"}, "conduction offset": {"bar": "missed, with a mean error in a change of 0.70 eV, against a bar of 0.35 and 1.42 for predicting no change", "least_change_taken_as_resolved": "0.95 eV"}}}, "known_limit": "Our DFT code often warns that a k-mesh, which is shifted off Γ, lacks the crystal's symmetry. For 107 bulk crystals with that warning, the HSE06 gaps were within 0.1 eV of VASP's. Its effect on the slabs is untested.", "warnings": ["Only those faces of SrNb₂O₆ that have small cells were tried, so it may have one of lower energy.", "Nothing tests how far the two crystals would react in time, or whether this interface could be grown. Other faces, endings or oxygen contents can give very different values."], "caution": "Some of these results are doubtful; see the notes after them.", "substrate": {"formula": "SrNb2O6", "space_group": "P2_1/c", "lattice_lengths_A": [7.688, 5.586, 11.003], "face": "(010)", "cells_in_the_ending": 1, "outer_planes_before_relaxing": "O₂, O₃ at 0.4 Å, SrNb₂O at 1.0 Å, SrNb₂O at 1.4 Å", "on_the_relaxed_bare_face": "each element's outermost atom lies at a depth of 0.0 Å for O, 1.0 Å for Nb and 1.2 Å for Sr", "hse06_gap_eV": 4.51, "r2scan_rvv10_gap_without_spin_orbit_coupling_eV": 3.51, "spin_orbit_coupling_included": true, "bare_ionisation_energy_eV": 7.72, "bare_electron_affinity_eV": 3.21}, "film": {"formula": "AlSb", "space_group": "F-43m", "lattice_lengths_A": [6.165, 6.165, 6.165], "face": "(110)", "cells_in_the_ending": 1, "outer_planes_before_relaxing": "AlSb, AlSb at 2.2 Å", "on_the_relaxed_bare_face": "each element's outermost atom lies at a depth of 0.0 Å for Sb and 0.8 Å for Al", "note": "The lattice lengths are the unstrained crystal's, and the bare levels the strained film's.", "hse06_gap_eV": 1.55, "r2scan_rvv10_gap_without_spin_orbit_coupling_eV": 1.45, "spin_orbit_coupling_included": true, "bare_ionisation_energy_eV": 5.18, "bare_electron_affinity_eV": 3.63}, "fit": "3 cells of AlSb(110) on 1 of SrNb₂O₆(010), with [1-1-2] along [100], in 84.6 Å² and 192 atoms; the film is strained by +3.1% and +1.7% in the plane and −1.3% along its normal", "values": {"valence_offset_eV": 3.56, "conduction_offset_eV": 0.6, "work_of_separation_J_per_m2": 0.62, "shortest_distance_across_A": 1.78, "interface_dipole_eV": 1.02, "alignment": "staggered (type II), with the lower conduction edge in SrNb₂O₆ and the higher valence edge in AlSb"}, "standard_errors": {}, "definitions": {"valence_offset_eV": "The film's valence edge less the substrate's.", "conduction_offset_eV": "The film's conduction edge less the substrate's.", "work_of_separation_J_per_m2": "The energy to part the interface into two relaxed slabs, with the film still strained.", "shortest_distance_across_A": "The shortest distance between an atom of the substrate and one of the film.", "interface_dipole_eV": "How far joining raises the film's levels against the substrate's, from where a common vacuum level puts them."}, "search": ["the learned potential PET-MAD, with D3's dispersion, relaxed 32 placings, and has a work of separation of 0.85 J/m² for this one", "SrNb₂O₆ ends, before relaxing and in one cell of its face, in O₂, O₃ at 0.4 Å, SrNb₂O at 1.0 Å, SrNb₂O at 1.4 Å", "AlSb ends, before relaxing and in one cell of its face, in AlSb, AlSb at 2.2 Å"], "other_endings": [], "bonding": "shortest distance across 1.78 Å (Al–O, the film's atom first); contacts within 1.17 times their covalent radii and 0.7 Å of both atoms' shortest: Al–O 2.4 per nm² at 1.78–1.83 Å, Sb–Nb 1.2 per nm² at 3.09 Å, Sb–Sr 1.2 per nm² at 3.30 Å", "structure": {"cell_A": [[7.688, 0.0, 0.0], [0.068, 11.002, 0.0], [0.0, 0.0, 56.0]], "symbols": "O O O O O Sr Nb O Nb Nb O Nb Sr O O O O O O O O O O Sr Nb O Nb Nb O Nb Sr O O O O O O O O O O Sr Nb O Nb Nb O Nb Sr O O O O O O O O O O Sr Nb O Nb Nb O Nb Sr O O O O O O O O O O Sr Nb O Nb Nb O Nb Sr O O O O O O O O O O Sr Nb O Nb Nb O Nb Sr O O O O O O O O O O Sr Nb O Nb Nb O Nb Sr O O O O O Al Sb Al Sb Al Sb Al Sb Al Sb Al Sb Al Sb Al Sb Al Sb Al Sb Al Sb Al Sb Al Sb Al Sb Al Sb Al Sb Al Sb Al Sb Al Sb Al Sb Al Sb Al Sb Al Sb Al Sb Al Sb Al Sb Al Sb Al Sb Al Sb Al Sb Al Sb Al Sb Al Sb", "substrate_atoms": 126, "positions_from_the_learned_potential_A": [[3.73, 0.2, 6.82], [0.1, 0.2, 6.81], [5.83, 9.2, 7.16], [3.61, 3.3, 7.25], [0.25, 3.3, 7.26], [5.8, 6.05, 8.04], [4.01, 9.54, 7.81], [5.77, 1.58, 8.14], [7.74, 9.54, 7.81], [0.03, 1.71, 8.03], [1.99, 9.26, 7.7], [3.83, 1.71, 8.03], [1.95, 4.87, 8.28], [7.53, 7.68, 8.6], [4.09, 7.69, 8.61], [1.93, 1.41, 8.62], [7.54, 10.48, 9.33], [4.18, 10.47, 9.34], [4.13, 5.15, 9.49], [7.46, 5.14, 9.5], [1.95, 6.83, 9.99], [4.1, 2.29, 10.02], [7.47, 2.27, 10.03], [2.0, 10.73, 10.59], [3.75, 7.1, 10.53], [1.95, 3.94, 10.61], [7.73, 7.11, 10.55], [0.08, 3.9, 10.92], [5.8, 7.09, 10.71], [4.01, 3.91, 10.95], [5.78, 0.52, 10.91], [0.44, 8.68, 11.51], [3.5, 8.67, 11.53], [5.8, 4.04, 11.54], [0.26, 5.81, 11.96], [3.66, 5.8, 11.96], [3.59, 0.29, 12.32], [0.27, 0.29, 12.33], [5.84, 9.58, 12.75], [3.47, 3.17, 12.77], [0.4, 3.18, 12.79], [5.8, 5.93, 13.35], [4.08, 9.43, 13.36], [5.76, 1.62, 13.36], [0.15, 9.42, 13.4], [7.61, 1.59, 13.7], [1.99, 9.39, 13.73], [3.68, 1.57, 13.74], [1.95, 5.08, 13.75], [7.36, 7.82, 14.3], [4.29, 7.83, 14.33], [1.91, 1.42, 14.35], [7.49, 10.72, 14.77], [4.17, 10.72, 14.78], [4.14, 5.22, 15.12], [7.46, 5.21, 15.12], [1.95, 6.92, 15.55], [4.26, 2.33, 15.56], [7.33, 2.32, 15.59], [1.99, 10.58, 16.15], [3.71, 7.07, 16.15], [1.96, 3.88, 16.16], [7.64, 7.09, 16.19], [0.11, 3.91, 16.5], [5.8, 7.12, 16.53], [4.04, 3.93, 16.54], [5.77, 0.42, 16.54], [0.43, 8.68, 17.1], [3.5, 8.67, 17.13], [5.81, 4.08, 17.14], [0.3, 5.79, 17.57], [3.62, 5.79, 17.57], [3.59, 0.29, 17.91], [0.27, 0.29, 17.91], [5.84, 9.58, 18.34], [3.47, 3.17, 18.35], [0.4, 3.18, 18.38], [5.8, 5.93, 18.94], [4.08, 9.43, 18.94], [5.76, 1.62, 18.95], [0.15, 9.42, 18.98], [7.61, 1.59, 19.29], [1.99, 9.39, 19.32], [3.68, 1.57, 19.33], [1.95, 5.08, 19.33], [7.36, 7.82, 19.89], [4.29, 7.83, 19.92], [1.91, 1.42, 19.93], [7.49, 10.72, 20.36], [4.17, 10.72, 20.36], [4.12, 5.24, 20.74], [7.46, 5.23, 20.7], [1.96, 6.97, 21.21], [4.25, 2.33, 21.21], [7.32, 2.32, 21.21], [1.97, 10.53, 21.67], [3.76, 7.08, 21.73], [1.95, 3.95, 21.9], [7.65, 7.15, 21.77], [0.03, 3.93, 22.05], [5.8, 7.13, 22.14], [4.0, 3.92, 22.13], [5.8, 0.37, 22.1], [0.34, 8.77, 22.7], [3.58, 8.7, 22.74], [5.8, 4.15, 22.7], [0.27, 5.85, 23.16], [3.66, 5.85, 23.23], [3.53, 0.35, 23.42], [0.31, 0.41, 23.5], [5.78, 9.72, 24.07], [3.58, 3.27, 24.04], [0.27, 3.26, 23.98], [5.85, 5.96, 24.48], [3.95, 9.32, 24.56], [5.72, 1.63, 24.71], [7.75, 9.34, 24.62], [0.16, 1.61, 24.89], [2.0, 9.31, 24.81], [3.83, 1.52, 24.78], [1.91, 4.96, 24.68], [7.28, 7.8, 25.32], [4.39, 7.85, 25.69], [1.96, 1.75, 25.53], [7.57, 10.84, 26.03], [4.0, 10.81, 25.97], [4.07, 7.89, 48.43], [1.77, 6.77, 49.19], [0.62, 7.61, 46.92], [0.67, 10.33, 46.82], [4.43, 7.63, 44.69], [1.88, 6.69, 44.7], [0.59, 7.62, 42.54], [0.63, 10.35, 42.54], [4.43, 7.62, 40.39], [1.89, 6.68, 40.39], [0.59, 7.62, 38.24], [0.63, 10.35, 38.24], [4.43, 7.62, 36.09], [1.89, 6.68, 36.09], [0.59, 7.62, 33.94], [0.63, 10.35, 33.94], [4.45, 7.57, 31.74], [1.89, 6.7, 31.8], [0.58, 7.58, 29.64], [0.64, 10.3, 29.71], [4.21, 7.7, 27.51], [1.78, 6.65, 27.49], [1.49, 4.22, 48.43], [6.88, 3.1, 49.19], [5.73, 3.94, 46.92], [5.77, 6.66, 46.82], [1.85, 3.96, 44.69], [6.98, 3.02, 44.7], [5.69, 3.95, 42.54], [5.74, 6.68, 42.54], [1.85, 3.95, 40.39], [7.0, 3.01, 40.39], [5.69, 3.95, 38.24], [5.74, 6.68, 38.24], [1.85, 3.95, 36.09], [7.0, 3.01, 36.09], [5.69, 3.95, 33.94], [5.74, 6.68, 33.94], [1.84, 3.99, 31.85], [7.01, 3.02, 31.78], [5.74, 3.98, 29.62], [5.74, 6.68, 29.51], [1.49, 4.2, 28.33], [6.93, 3.17, 27.35], [6.59, 0.56, 48.43], [4.36, 10.44, 49.19], [3.14, 0.27, 46.92], [3.19, 2.99, 46.82], [6.95, 0.29, 44.69], [4.46, 10.36, 44.7], [3.11, 0.29, 42.54], [3.15, 3.01, 42.54], [6.95, 0.29, 40.39], [4.48, 10.35, 40.39], [3.11, 0.29, 38.24], [3.15, 3.01, 38.24], [6.95, 0.29, 36.09], [4.48, 10.35, 36.09], [3.11, 0.29, 33.94], [3.15, 3.01, 33.94], [6.95, 0.31, 31.81], [4.52, 10.3, 31.8], [3.0, 0.35, 29.83], [3.24, 2.99, 29.78], [7.0, 0.36, 27.66], [4.58, 10.36, 27.92]], "relaxed_positions_A": [[3.73, 0.2, 6.82], [0.1, 0.2, 6.81], [5.83, 9.2, 7.16], [3.61, 3.3, 7.25], [0.25, 3.3, 7.26], [5.8, 6.05, 8.04], [4.01, 9.54, 7.81], [5.77, 1.58, 8.14], [7.74, 9.54, 7.81], [0.03, 1.71, 8.03], [1.99, 9.26, 7.7], [3.83, 1.71, 8.03], [1.95, 4.87, 8.28], [7.53, 7.68, 8.6], [4.09, 7.69, 8.61], [1.93, 1.41, 8.62], [7.54, 10.48, 9.33], [4.18, 10.47, 9.34], [4.13, 5.15, 9.49], [7.46, 5.14, 9.5], [1.95, 6.83, 9.99], [4.1, 2.29, 10.02], [7.47, 2.27, 10.03], [2.0, 10.73, 10.59], [3.75, 7.1, 10.53], [1.95, 3.94, 10.61], [7.73, 7.11, 10.55], [0.08, 3.9, 10.92], [5.8, 7.09, 10.71], [4.01, 3.91, 10.95], [5.78, 0.52, 10.91], [0.44, 8.68, 11.51], [3.5, 8.67, 11.53], [5.8, 4.04, 11.54], [0.26, 5.81, 11.96], [3.66, 5.8, 11.96], [3.59, 0.29, 12.32], [0.27, 0.29, 12.33], [5.84, 9.58, 12.75], [3.47, 3.17, 12.77], [0.4, 3.18, 12.79], [5.8, 5.93, 13.35], [4.08, 9.43, 13.36], [5.76, 1.62, 13.36], [0.15, 9.42, 13.4], [7.61, 1.59, 13.7], [1.99, 9.39, 13.73], [3.68, 1.57, 13.74], [1.95, 5.08, 13.75], [7.36, 7.82, 14.3], [4.29, 7.83, 14.33], [1.91, 1.42, 14.35], [7.49, 10.72, 14.77], [4.17, 10.72, 14.78], [4.14, 5.22, 15.12], [7.46, 5.21, 15.12], [1.95, 6.92, 15.55], [4.26, 2.33, 15.56], [7.33, 2.32, 15.59], [1.99, 10.58, 16.15], [3.71, 7.07, 16.15], [1.96, 3.88, 16.16], [7.64, 7.09, 16.19], [0.11, 3.91, 16.5], [5.8, 7.12, 16.53], [4.04, 3.93, 16.54], [5.77, 0.42, 16.54], [0.43, 8.68, 17.1], [3.5, 8.67, 17.13], [5.81, 4.08, 17.14], [0.3, 5.79, 17.57], [3.62, 5.79, 17.57], [3.59, 0.29, 17.91], [0.27, 0.29, 17.91], [5.84, 9.58, 18.34], [3.47, 3.17, 18.35], [0.4, 3.18, 18.38], [5.8, 5.93, 18.94], [4.08, 9.43, 18.94], [5.76, 1.62, 18.95], [0.15, 9.42, 18.98], [7.61, 1.59, 19.29], [1.99, 9.39, 19.32], [3.68, 1.57, 19.33], [1.95, 5.08, 19.33], [7.36, 7.82, 19.89], [4.29, 7.83, 19.92], [1.91, 1.42, 19.93], [7.49, 10.72, 20.36], [4.17, 10.72, 20.36], [4.1, 5.24, 20.73], [7.47, 5.23, 20.69], [1.95, 6.98, 21.19], [4.26, 2.34, 21.15], [7.31, 2.31, 21.17], [1.97, 10.52, 21.73], [3.76, 7.09, 21.75], [1.94, 3.9, 21.84], [7.67, 7.12, 21.77], [0.02, 3.92, 22.06], [5.8, 7.1, 22.12], [3.98, 3.91, 22.13], [5.8, 0.35, 22.13], [0.32, 8.75, 22.66], [3.61, 8.7, 22.71], [5.8, 4.14, 22.67], [0.28, 5.81, 23.16], [3.64, 5.84, 23.22], [3.57, 0.42, 23.35], [0.28, 0.41, 23.52], [5.8, 9.67, 24.05], [3.6, 3.26, 24.0], [0.26, 3.25, 23.96], [5.83, 5.97, 24.47], [3.94, 9.35, 24.64], [5.73, 1.64, 24.76], [7.72, 9.32, 24.62], [0.14, 1.6, 24.92], [1.99, 9.31, 24.71], [3.83, 1.47, 24.8], [1.92, 4.91, 24.71], [7.33, 7.76, 25.33], [4.36, 7.82, 25.71], [1.95, 1.8, 25.53], [7.61, 10.78, 26.04], [3.98, 10.8, 25.85], [4.15, 7.74, 48.63], [1.85, 6.62, 49.4], [0.7, 7.45, 47.12], [0.75, 10.17, 47.03], [4.51, 7.48, 44.89], [1.95, 6.54, 44.91], [0.67, 7.47, 42.75], [0.71, 10.2, 42.75], [4.51, 7.47, 40.6], [1.97, 6.53, 40.6], [0.67, 7.47, 38.45], [0.71, 10.2, 38.45], [4.51, 7.47, 36.29], [1.97, 6.53, 36.29], [0.67, 7.47, 34.14], [0.71, 10.2, 34.14], [4.53, 7.43, 31.91], [1.94, 6.55, 31.96], [0.61, 7.45, 29.81], [0.77, 10.18, 29.8], [4.22, 7.66, 27.52], [1.81, 6.49, 27.61], [1.56, 4.07, 48.63], [6.95, 2.95, 49.4], [5.8, 3.79, 47.12], [5.85, 6.51, 47.03], [1.92, 3.81, 44.89], [7.06, 2.87, 44.91], [5.77, 3.8, 42.75], [5.81, 6.53, 42.75], [1.93, 3.8, 40.6], [7.07, 2.86, 40.6], [5.77, 3.8, 38.45], [5.81, 6.53, 38.45], [1.93, 3.8, 36.29], [7.07, 2.86, 36.29], [5.77, 3.8, 34.14], [5.81, 6.53, 34.14], [1.92, 3.83, 32.02], [7.08, 2.84, 31.98], [5.81, 3.84, 29.83], [5.75, 6.54, 29.61], [1.63, 3.99, 28.4], [7.01, 2.96, 27.58], [6.67, 0.41, 48.63], [4.43, 10.29, 49.4], [3.22, 0.12, 47.12], [3.26, 2.84, 47.03], [7.02, 0.14, 44.89], [4.54, 10.2, 44.91], [3.18, 0.13, 42.75], [3.23, 2.86, 42.75], [7.03, 0.13, 40.6], [4.55, 10.2, 40.6], [3.18, 0.13, 38.45], [3.23, 2.86, 38.45], [7.03, 0.13, 36.29], [4.55, 10.2, 36.29], [3.18, 0.13, 34.14], [3.23, 2.86, 34.14], [7.06, 0.1, 31.96], [4.59, 10.15, 32.1], [3.18, 0.1, 30.03], [3.33, 2.78, 29.95], [7.07, 0.19, 27.71], [4.97, 9.97, 28.48]], "largest_force_eV_per_A": 0.03}, "notes_on_the_results": {"warnings": ["The joined cell has next to no gap in r²SCAN, so the offsets depend on how the states there are filled."]}, "run_times": ["structure search with the learned potential PET-MAD and D3 (192 atoms): 496 s on 16 vCPUs (Intel Xeon).", "r²SCAN+rVV10 potentials and edges of a bulk crystal in our DFT code, 2 runs (2 to 36 atoms): 8 to 17 s each on 16 vCPUs (AMD EPYC).", "HSE06 band edges of a bulk crystal in our DFT code (36 atoms): 12 s on 60 vCPUs (AMD EPYC).", "HSE06 band edges of a bulk crystal in our DFT code (2 atoms): 15 s on 16 vCPUs (AMD EPYC).", "r²SCAN+rVV10 relaxation of a slab in our DFT code, 4 runs (66 to 192 atoms): 67 to 2,282 s each on 16 vCPUs (AMD EPYC, Intel Xeon).", "r²SCAN+rVV10 single point of a slab in our DFT code, 3 runs (66 to 192 atoms): 102 to 235 s each on 16 vCPUs (AMD EPYC, Intel Xeon)."]}